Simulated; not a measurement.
{"formula": "Cs2CuCl7", "space_group": "I4/mmm", "property": "Bader charges", "method": {"name": "r²SCAN+rVV10, with Bader's analysis of the density", "program": "our DFT code", "known_error": "In our tests on over 100 crystals, our DFT code's and VASP's mean charges of an element differed by 0.01 e in the median, and by about 0.3 e at most, in perchlorates, where our DFT code's match a calculation with all the electrons."}, "notes": ["Sites are numbered by element in the order of the structure's list, and are given only where an element's atoms differ by 0.05 e or more.", "A Bader charge is not an oxidation state: in a salt it's usually smaller, and in an alloy it also counts how the atoms share the space.", "Our own script averages the atoms' charges, and gives any maximum of the density on a bond between two like atoms of a non-metal or metalloid to those atoms.", "The remaining notes are on the crystal's structure and ground state.", "DFT overbinds the Cl₃⁻ ion. In our test of the free ion, Cl⁻ and Cl₂ bind by 1.07 eV in CCSD(T), but by 1.50 in r²SCAN and 1.29 in HSE06. So a crystal that holds it can seem more stable than it is, by about that difference for each ion. In our tests on three salts of Br₃⁻ and I₃⁻, which are measured from the solid halogens, r²SCAN and HSE06 differed by under 0.1 eV, against 0.6 to 0.7 for those of F₃⁻.", "r²SCAN+rVV10 puts Cu's and Ag's filled d levels too high, so such a compound's gap is typically 1 to 2 eV too narrow, and can close."], "values": {"mean_charges_e": {"Cs": 0.89, "Cu": 1.0, "Cl": -0.4}, "charges_of_unlike_sites_e": {"Cl1": 0.05, "Cl2": -0.42, "Cl3": -0.5}, "mean_basin_volumes_Å3": {"Cs": 38.0, "Cu": 10.2, "Cl": 28.3}}, "structure": {"cell": {"a": 7.421, "c": 10.328}, "sites": [["Cs", "4d", 0, 0.5, 0.25], ["Cu", "2a", 0, 0, 0], ["Cl", "2b", 0, 0, 0.5], ["Cl", "4e", 0, 0, 0.2786], ["Cl", "8h", 0.2076, 0.2076, 0]], "relaxed_in": "r²SCAN+rVV10", "starting_structure": "a guess, made by putting other elements into another crystal's structure, and relaxing or resizing it with learned potentials"}, "ground_state": {"method": "r²SCAN+rVV10", "program": "our DFT code", "energy_above_hull_meV_per_atom": 0, "magnetic_order": "none"}, "run_times": {"this_property": ["Our DFT code, r²SCAN+rVV10 single point with Bader charges (10 atoms, 5×5×5 k-mesh): 15 s on 4 vCPUs (AMD EPYC)."]}}